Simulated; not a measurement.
{"formula": "PbB12H12", "space_group": "P31c", "property": "band gap", "method": {"name": "HSE06, without phonons or spin–orbit coupling, but for the values that name the coupling", "program": "dft", "known_error": "In our tests on 56 compounds of Tl, Pb or Bi, HSE06 without spin–orbit coupling missed the measured gap by 0.5 eV on average, and was usually too wide."}, "notes": ["HSE06's band edges were sought on its k-mesh, at points where the ground state's bands lie at or near their edges, and where its own levels pointed to a narrower gap. So a place that symmetry doesn't fix is usually taken from those bands, and is only rough.", "The change that spin–orbit coupling makes to the gap is from HSE06 made self-consistent with it.", "In our tests on 16 gaps under 4 eV, HSE06 with the coupling was 0.2 eV narrower than measured on average, and it can be 1 eV narrower in an ionic crystal.", "Coordinates of k are in the reciprocal axes of the conventional cell."], "structure": {"cell": {"a": 7.058, "c": 11.474}, "sites": [["Pb", "2b", "1/3", "2/3", -0.0087], ["B", "6c", 0.0721, 0.4754, 0.3353], ["B", "6c", 0.1402, 0.7367, 0.3915], ["B", "6c", 0.1719, 0.5468, 0.4796], ["B", "6c", 0.2144, 0.7103, 0.2468], ["H", "6c", 0.005, 0.7862, 0.4124], ["H", "6c", 0.0614, 0.4617, 0.5639], ["H", "6c", 0.1128, 0.452, 0.812], ["H", "6c", 0.1294, 0.7427, 0.1644]], "relaxed_in": "r²SCAN", "starting_structure": "a guess, made by putting other elements into another crystal's structure, and relaxing or resizing it with learned potentials"}, "values": {"band_gap_eV": 4.91, "gap_type": "indirect", "valence_top_at": "Γ", "conduction_bottom_at": "near k = (0.33, 0.33, 0.08)", "least_direct_gap_eV": 5.13, "least_direct_gap_at": "K", "band_gap_with_spin_orbit_eV": 4.04, "least_direct_gap_with_spin_orbit_eV": 4.19}, "ground_state": {"method": "r²SCAN", "program": "dft", "energy_above_hull_meV_per_atom": 0, "band_gap_eV": 4.39, "band_gap_with_spin_orbit_eV": 3.5, "magnetic_order": "none"}, "run_times": {"this_property": ["HSE06 single point with band energies, 2 runs (50 atoms, 12 k-points): 31 s (bands at 3 k-points) and 37 s (bands at 5 k-points) on 16 vCPUs (AMD EPYC).", "HSE06+SOC single point with band energies (50 atoms, 12 k-points, bands at 3 k-points): 2.2 min on 32 vCPUs (AMD EPYC).", "Together these used 89 vCPU-minutes."]}}